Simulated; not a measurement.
{"formula": "KI2", "space_group": "C2/m", "property": "orbital make-up of the electronic states", "method": {"name": "r²SCAN+rVV10, with Löwdin's projections of the states", "program": "our DFT code", "known_error": "In our tests on 61 crystals, our DFT code and VASP agreed within 0.05 eV on a centre and 1 point on a share nine times in ten, but another choice of orbitals often changes a share by 10 to 60% of itself, and typically moves a centre by 0.1 eV, or by 0.3 for an early metal's d and 0.7 for a metal's p."}, "notes": ["Our DFT code projects the states on free atoms' orbitals, made orthogonal by Löwdin's method, and our own script averages over energy, so counts and shares are approximate.", "A shell's centre is the mean energy of the middle 80% of its filled states, over all its element's atoms, and its marks are the means around their 10% and 90% points. Its count includes its share of the bonds, so a formally empty shell has one too.", "Energies are from the valence-band top, and states are counted down to −17 eV. A shell may have gaps between its marks, so its centre is a mean and needn't be a level. Weight in a distant band can pull a mark far out, and the centre too.", "The shares of the highest filled and the lowest empty state are means over any states that are degenerate with them. Those within 0.3 eV can differ, since a flatter band nearby can outweigh that state.", "The rest of the states lies in shells that aren't named, such as most elements' outer s, or in no orbital, as between the atoms. Most metals' empty p shells aren't projected on, so their neighbours' counts and shares take in part of that weight.", "These states are calculated without spin–orbit coupling, which would split I 5p.", "The remaining notes are on the crystal's structure and ground state.", "The gap of a halide in r²SCAN+rVV10 is typically 25 to 35% too narrow, by our tests.", "With spin–orbit coupling a gap in r²SCAN+rVV10 is usually too narrow, so it needn't be nearer the real one than the gap without."], "values": {"filled_shells": {"K 3p": {"electrons_per_atom": 6.0, "centre_eV": -12.78, "lower_mark_eV": -12.9, "upper_mark_eV": -12.7}, "I 5p": {"electrons_per_atom": 5.4, "centre_eV": -1.26, "lower_mark_eV": -3.1, "upper_mark_eV": -0.3}}, "shares_within_0.3_eV_of_the_valence_band_top_percent": {"I 5p": 98, "the rest": 2}, "shares_within_0.3_eV_of_the_conduction_band_bottom_percent": {"I 5p": 94, "the rest": 6}, "shares_of_the_highest_filled_state_percent": {"I 5p": 96, "the rest": 4}, "shares_of_the_lowest_empty_state_percent": {"I 5p": 87, "the rest": 13}}, "structure": {"cell": {"a": 23.361, "b": 4.81, "c": 4.922, "beta": 96.03}, "sites": [["K", "4i", 0.1599, 0, 0.1888], ["I", "4i", 0.3138, 0, 0.304], ["I", "4i", 0.4458, 0, 0.103]], "relaxed_in": "r²SCAN+rVV10", "starting_structure": "a guess, made by putting other elements into another crystal's structure, and relaxing or resizing it with learned potentials"}, "ground_state": {"method": "r²SCAN+rVV10", "program": "our DFT code", "energy_above_hull_meV_per_atom": 27, "magnetic_order": "none"}, "notes_on_the_results": {"notes": ["The highest energy at which K 3p holds most of the states is −12.64 eV, and the next band begins 0.95 eV above that."]}, "run_times": {"this_property": ["Our DFT code, r²SCAN+rVV10 single point with density of states (6 atoms, 180 k-points, 12×12×12 k-mesh for the density of states): 33 s on 16 vCPUs (AMD EPYC)."]}}